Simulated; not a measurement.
{"material": "amorphous Si₄₈Ta₃₁Al₁₂Ti₉ oxide", "family": "silicate, aluminate and oxynitride glasses", "design": {"Al": 12, "Mg": 0, "Sr": 0, "La": 0, "Y": 0, "Sc": 0, "Ta": 31, "Ti": 9, "nitrogen": 0}, "nominal_atomic_percent": {"Si": 15.51, "Ta": 10.02, "Al": 3.88, "Ti": 2.91, "O": 67.69}, "method": "One small cell of this glass, which a learned potential quenched from the melt. r²SCAN in the DFT code relaxed the atoms without spin, in a cell whose volume the potential had set, and HSE06 was run on the result. A gap lies between a cell's highest filled and lowest empty levels at Γ, so tail and defect states count. The formation energy is from the elements' crystals and O₂ and N₂ molecules, with no correction. The quench is many orders of magnitude faster than any real melt's, and the glass has no hydrogen or pores, so a deposited film may be denser or lighter. This composition may crystallise or unmix when it is really melted.", "check_against_measurements": "None of these values has been checked against measurements.", "atoms_in_the_cell": {"Al": 4, "O": 54, "Si": 12, "Ta": 8, "Ti": 2}, "shows_crystalline_order": false, "formation_energy_ev_per_atom": -2.969, "r2scan_gap_ev": 3.955, "hse06_gap_ev": 5.156, "relaxation": {"converged": true, "steps": 10, "energy_change_ev": -0.256, "largest_force_left_ev_per_angstrom": 0.03}, "structure_from_the_learned_potential": {"cubic_cell_side_angstrom": 10.75, "positions_angstrom": {"Al": [[4.422, 9.674, 7.401], [6.459, 10.709, 9.971], [10.744, 3.714, 0.468], [8.726, 4.153, 7.3]], "O": [[7.527, 1.31, 9.642], [7.261, 1.162, 5.961], [0.331, 8.813, 9.864], [9.22, 6.877, 10.296], [7.485, 4.462, 6.087], [10.562, 5.404, 1.176], [6.759, 6.913, 8.802], [10.35, 4.789, 7.052], [9.22, 7.154, 2.637], [6.088, 5.236, 3.563], [3.475, 2.582, 8.758], [4.089, 5.455, 5.158], [1.789, 7.174, 0.689], [0.982, 1.196, 3.667], [5.994, 0.299, 3.496], [1.64, 3.991, 4.246], [3.725, 1.243, 0.283], [5.855, 8.739, 7.166], [10.417, 2.817, 2.019], [0.908, 6.518, 3.338], [7.285, 8.879, 2.786], [4.805, 6.987, 0.833], [0.627, 0.183, 0.703], [0.313, 8.715, 6.586], [3.825, 4.8, 9.635], [8.986, 2.285, 7.616], [8.147, 4.577, 8.865], [6.157, 10.44, 0.902], [4.459, 0.132, 6.131], [2.247, 4.557, 7.461], [1.962, 6.899, 5.757], [1.956, 9.177, 2.617], [9.013, 8.551, 4.846], [3.364, 9.345, 0.174], [4.658, 9.008, 2.613], [4.481, 3.865, 1.379], [1.102, 6.844, 8.194], [2.917, 8.764, 7.42], [9.721, 2.833, 10.143], [7.295, 9.397, 9.297], [9.802, 4.724, 3.687], [10.07, 0.442, 9.171], [9.775, 9.761, 2.727], [9.493, 10.657, 6.389], [1.722, 3.314, 0.437], [0.525, 5.01, 9.569], [2.003, 0.099, 9.293], [4.737, 10.558, 9.047], [4.939, 4.241, 7.206], [9.579, 2.242, 5.101], [8.521, 8.273, 7.321], [6.877, 5.302, 0.769], [3.475, 6.338, 2.798], [5.279, 2.757, 4.824]], "Si": [[1.652, 7.916, 6.979], [9.506, 9.033, 6.309], [9.03, 1.705, 9.279], [3.67, 4.094, 8.158], [6.029, 9.858, 2.38], [8.775, 8.566, 3.261], [3.435, 10.712, 10.068], [7.078, 8.356, 8.119], [0.535, 10.423, 9.886], [8.822, 1.342, 6.225], [10.282, 5.932, 2.711], [0.843, 5.169, 7.967]], "Ta": [[5.72, 4.448, 5.413], [3.359, 8.059, 1.553], [2.403, 5.753, 4.317], [0.715, 10.517, 2.505], [5.352, 5.467, 1.85], [3.43, 3.121, 10.668], [0.011, 3.021, 3.793], [0.354, 6.907, 10.27]], "Ti": [[7.7, 5.889, 9.937], [5.648, 0.975, 5.129]]}}, "structure_relaxed_by_dft": {"cubic_cell_side_angstrom": 10.75, "positions_angstrom": {"Al": [[4.427, 9.681, 7.404], [6.504, 10.716, 9.989], [0.045, 3.742, 0.407], [8.735, 4.167, 7.323]], "O": [[7.556, 1.326, 9.636], [7.228, 1.116, 6.05], [0.41, 8.816, 9.744], [9.244, 6.987, 10.26], [7.489, 4.421, 6.115], [10.489, 5.397, 1.136], [6.775, 6.906, 8.801], [10.385, 4.749, 7.076], [9.08, 7.074, 2.624], [6.047, 5.355, 3.643], [3.635, 2.586, 8.818], [3.926, 5.174, 5.1], [1.713, 7.218, 0.715], [0.881, 1.132, 3.628], [6.003, 0.295, 3.532], [1.547, 3.985, 4.139], [3.736, 1.26, 0.291], [5.859, 8.741, 7.174], [10.47, 2.797, 1.944], [0.78, 6.473, 3.353], [7.262, 8.888, 2.788], [4.72, 6.993, 0.844], [0.653, 0.131, 0.673], [0.303, 8.71, 6.584], [3.834, 4.814, 9.673], [9.0, 2.282, 7.599], [8.205, 4.626, 8.912], [6.178, 10.502, 0.922], [4.463, 0.164, 6.154], [2.277, 4.484, 7.516], [1.981, 6.914, 5.751], [1.986, 9.18, 2.725], [8.993, 8.519, 4.847], [3.31, 9.381, 0.204], [4.665, 9.037, 2.564], [4.53, 3.93, 1.441], [1.128, 6.816, 8.178], [2.904, 8.78, 7.428], [9.804, 2.809, 10.09], [7.312, 9.386, 9.328], [9.713, 4.643, 3.605], [10.079, 0.405, 9.143], [9.785, 9.651, 2.699], [9.477, 10.652, 6.352], [1.782, 3.352, 0.424], [0.552, 5.024, 9.588], [2.038, 0.14, 9.266], [4.749, 10.527, 9.072], [4.982, 4.323, 7.226], [9.5, 2.225, 5.044], [8.523, 8.282, 7.335], [6.902, 5.407, 0.821], [3.429, 6.419, 2.862], [5.34, 2.773, 4.82]], "Si": [[1.651, 7.922, 6.97], [9.492, 9.029, 6.3], [9.064, 1.692, 9.256], [3.733, 4.096, 8.2], [6.035, 9.895, 2.387], [8.742, 8.513, 3.26], [3.452, 10.738, 10.075], [7.088, 8.367, 8.134], [0.583, 10.421, 9.838], [8.804, 1.342, 6.204], [10.188, 5.894, 2.682], [0.884, 5.13, 7.984]], "Ta": [[5.716, 4.452, 5.414], [3.33, 8.087, 1.589], [2.344, 5.755, 4.298], [0.697, 10.449, 2.482], [5.386, 5.529, 1.881], [3.504, 3.156, 10.722], [10.717, 2.992, 3.731], [0.367, 6.938, 10.219]], "Ti": [[7.738, 5.95, 9.95], [5.659, 0.975, 5.155]]}}, "run_times": ["a learned potential's quench at 7 K/ps in LAMMPS, 4 melts to a run, 4 runs (399 to 403 atoms): 2,616 to 2,755 s each on 4 vCPUs (Intel Xeon).", "a learned potential's quench of 6 small cells in LAMMPS (80 atoms): 174 s on 4 vCPUs (AMD EPYC).", "r²SCAN relaxation, 6 runs (80 to 84 atoms): 32 to 125 s each on 16 vCPUs (AMD EPYC, Intel Xeon).", "r²SCAN single point, 6 runs (80 to 84 atoms): 7 to 18 s each on 16 vCPUs (AMD EPYC, Intel Xeon).", "HSE06 single point, 6 runs (80 to 84 atoms): 19 to 54 s each on 16 vCPUs (AMD EPYC, Intel Xeon)."]}